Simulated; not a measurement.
{"property": "structure and energy of a dislocation's core", "host": "InP", "host_structure": "zinc-blende", "dislocation": "perfect 60° dislocation", "burgers_vector": "1/2⟨110⟩, 4.18 Å long", "line": "⟨110⟩", "glide_plane": "{111}", "form": "In core: glide set, with a 5/7 ring and a single period; P core: another bonding, which relaxed from the start 'glide set, with a 5/7 ring and its core atoms paired along the line' (rings as seen along the line)", "series": "The perfect 60° dislocation by host and by form, and the dislocations of InP.", "cell": "A periodic cell of 288 atoms, 8.4 Å long along the line, has two straight dislocations of opposite sign. Each lies 20 Å from the nearest other, and the cell was strained to cancel its mean stress, except along the line. They were begun undissociated, and the cell is too small for widely split partials. The two cores are chemically unlike, and can carry opposite charges, which shifts each one's electrostatic potential.", "method": "Plane-wave PAW DFT, at 0 K, with no vibrations or spin–orbit coupling. Every run has a cutoff of 330 eV (the middle of its fade, and below the program's default for many elements) and Gaussian smearing of 0.01 eV. r²SCAN relaxed the structures, at its own lattice. The values in HSE06 and a dielectric-dependent r²SCAN hybrid (10.3% exact exchange, which is 1/ε∞ in r²SCAN) are single points on those. Each supercell's energy follows the DFT code's search for lower electronic states, magnetic ones included. Forces are under 0.005 eV/Å on a 1×1×2 k-mesh that is shifted by a quarter step. The final energies and bands are on Γ-centred meshes, of 1×1×6 in r²SCAN, and 1×1×4 in HSE06 and the dielectric-dependent r²SCAN hybrid.", "search": "Classical potentials, fitted to other crystals of this sort or to this one, relaxed 9527 starts from elasticity, some after heating. DFT relaxed 4 of their low or well-known forms. The learned potential PET-MAD then relaxed 320 random leaps from the lowest, and DFT relaxed 2 of its other forms. Only neutral, stoichiometric cells of this period were tried.", "definition": "Energies are for each Å of one dislocation, as the mean of the two. The excess is over the same atoms in the perfect crystal, and depends on this cell. The core's energy is that less the array's anisotropic elastic energy, such that a lone dipole of width d along x has 2 E_core + 2 K ln(d/b). So it depends on the choice of b as the core's radius. The excess volume is the cell's over the crystal's for the same atoms, at the crystal's length along the line. Forms are compared by the core's energy, with r²SCAN's elastic energies in every method.", "known_errors": "This kind of calculation missed its check against measurements. Only 4 of 11 HSE06 level depths were within a factor of 1.5 (median error 61%), and those of partials in CdTe, ZnSe and GaN, which charge each other in these cells, were 680–850% too deep. r²SCAN matched 9 of 11 imaged forms, no better than guessing, missing AlN's edge and GaN's mixed core. Two spacings in CdTe were 1% and 11% too wide. Energies and bond lengths are unchecked. For the lowest forms of 12 partials and Lomer dislocations, a cell with 1.8 times the atoms changed the core's energy by 0.005 eV/Å (2%) on average, and the array's HSE06 gap by 0.05 eV (5%). Split and metallic cores can change several times as much. In 19 random cases, twice as many leaps from another seed found a lower form twice, by up to 0.015 eV/Å (4%), and once missed the first search's, by 0.07 eV/Å (12%). In 58 tests of r²SCAN, PBEsol and RPBE on small cells, these settings gave forces within 0.5% of those at 600 eV with the default cores.", "excess_energy_eV_per_ang": {"r²SCAN": 0.835, "HSE06": 0.855, "dielectric-dependent r²SCAN hybrid": 0.867}, "agreement": "They span 0.032 eV/Å, or 4% of their mean size.", "in_r²SCAN": {"core_energy_eV_per_ang": 0.292, "elastic_energy_eV_per_ang": 0.543, "prefactor_K_eV_per_ang": 0.384, "excess_volume_ang3_per_ang": 0.5, "crystal": {"lattice_ang": {"a": 5.907}, "stiffness_GPa": {"C11": 98, "C12": 53, "C44": 46}}}, "forms": {"energy_over_r²SCAN's_lowest_form_eV_per_ang": {"glide set, with a 5/7 ring and a single period (rings as seen along the line)": {"r²SCAN": 0.0, "HSE06": 0.0, "dielectric-dependent r²SCAN hybrid": 0.0}, "In core: glide set, with a 5/7 ring and a single period; P core: another bonding, which relaxed from the start 'glide set, with a 5/7 ring and its core atoms paired along the line' (rings as seen along the line)": {"r²SCAN": 0.018, "HSE06": 0.015, "dielectric-dependent r²SCAN hybrid": 0.019}, "first core: shuffle set, reconstructed, split or spread over 7 Å; second core: another bonding, which relaxed from the start 'shuffle set, reconstructed', split or spread over 7 Å": {"r²SCAN": 0.129, "HSE06": 0.142, "dielectric-dependent r²SCAN hybrid": 0.141}}, "agreement": "No method puts another form more than 0.005 eV/Å below r²SCAN's lowest.", "starts_that_gave_no_form_of_their_own": {"shuffle set, with a fivefold column": "The two dislocations glided towards each other."}}, "Kohn_Sham_levels": {"about": "In eV above the perfect crystal's valence edge, as the potential at the atoms farthest from the cores places it, and at the mesh's k-points. They include the shifts from the array's strain. Where has_gap is false, bands overlap or are partly filled. bands has up to four filled and four empty ones that reach into the gap (in a magnetic cell each is one spin's), each as its lowest and highest level, its filling, and at its end nearest mid-gap its shares within 2.3 bonds of the In core and the P core (where an even spread gives 0.11).", "r²SCAN": {"crystal's_gap": 1.03, "highest_filled_level": 0.5, "lowest_empty_level": 0.87, "has_gap": true}, "HSE06": {"crystal's_gap": 1.36, "highest_filled_level": 0.54, "lowest_empty_level": 1.18, "has_gap": true, "bands": [[-0.16, 0.08, 1.0, 0.1, 0.22], [-0.01, 0.14, 1.0, 0.04, 0.3], [0.29, 0.54, 1.0, 0.0, 0.86], [1.18, 2.05, 0.0, 0.22, 0.13]]}, "dielectric-dependent r²SCAN hybrid": {"crystal's_gap": 1.5, "highest_filled_level": 0.54, "lowest_empty_level": 1.3, "has_gap": true}}, "structure_in_r²SCAN": {"about": "z is along the line, and y normal to {111}. The atoms nearest to a core are given as element, x, y and z in Å from its middle, and Löwdin charge in e (less the cell's mean). Atoms count as bonded within 1.2 times the crystal's bond, and like ones that share no unlike neighbour within 1.22 times their covalent radii's sum and 1.4 bonds (1.5 if both lack a neighbour). A core is named after the element of most of its oddly bonded atoms.", "cell_ang": [[19.68, -20.54, -0.9], [23.62, 20.54, 0.66], [0.0, 0.0, 8.35]], "In core": {"period_ang": 4.18, "in_8.35_ang_of_line": {"rings_of_3_4_5_or_7_atoms": {"5": 2, "7": 6}, "atoms_without_their_four_usual_neighbours": {"In bonded to 1 In and 2 P": 2, "In bonded to 1 In and 3 P": 2}}, "shortest_and_longest_bonds_ang": {"In–P": [2.48, 2.73], "In–In": [2.75, 2.75]}, "least_and_greatest_bond_angle_deg": [92, 144], "least_and_greatest_Voronoi_volume_percent_over_the_crystal's": [-5.5, 22.6], "electron's_potential_energy_around_it_over_the_far_atoms'_eV": -0.07, "atoms": ["In -0.13 1.13 6.67 0.24", "In -0.12 1.13 2.49 0.24", "P -2.22 -0.15 2.19 -0.31", "P -2.23 -0.15 6.36 -0.31", "In 2.50 0.95 7.47 0.15", "In 2.50 0.95 3.29 0.15", "In -1.43 -2.63 2.59 0.32", "In -1.44 -2.63 6.76 0.32", "P 0.02 -3.30 0.56 -0.31", "P 0.02 -3.30 4.74 -0.31", "P 3.44 -0.15 5.34 -0.30", "P 3.45 -0.15 1.16 -0.30", "P -0.46 3.45 5.70 -0.33", "P -0.46 3.45 1.53 -0.33", "In -3.46 0.77 0.06 0.31", "In -3.47 0.77 4.23 0.31", "In 2.65 -2.63 5.06 0.32", "In 2.65 -2.63 0.88 0.32", "P 3.01 3.43 7.65 -0.31", "P 3.01 3.43 3.47 -0.31", "In -1.63 4.32 3.63 0.30", "In -1.63 4.32 7.80 0.30", "In 1.90 4.33 5.58 0.30", "In 1.90 4.33 1.41 0.30"]}, "P core": {"period_ang": 8.35, "in_8.35_ang_of_line": {"rings_of_3_4_5_or_7_atoms": {"5": 3, "7": 4}, "atoms_without_their_four_usual_neighbours": {"P bonded to 2 In and 1 P": 1, "P bonded to 2 In and 2 P": 1, "P bonded to 3 In": 1, "P bonded to 3 In and 1 P": 1}}, "shortest_and_longest_bonds_ang": {"In–P": [2.47, 2.74], "P–P": [2.21, 2.23]}, "least_and_greatest_bond_angle_deg": [89, 139], "least_and_greatest_Voronoi_volume_percent_over_the_crystal's": [-12.7, 12.7], "electron's_potential_energy_around_it_over_the_far_atoms'_eV": 0.06, "atoms": ["P 0.75 -0.26 1.00 -0.18", "P 0.73 -0.39 3.23 0.02", "P -1.14 -0.14 7.13 -0.34", "P -1.48 -0.16 3.17 -0.12", "In -2.13 0.83 0.88 0.32", "In -2.43 0.89 5.29 0.27", "In 1.18 -2.70 4.43 0.29", "In 2.84 0.80 0.03 0.30", "In 1.24 -2.69 0.46 0.29", "In 2.82 0.94 4.05 0.30", "In -2.07 -2.47 7.03 0.30", "In -2.14 -2.64 2.85 0.30", "P -1.10 -3.56 0.73 -0.31", "P -1.10 -3.57 4.92 -0.31", "P -1.63 3.40 1.21 -0.31", "P -1.68 3.42 5.38 -0.31", "P 4.01 0.04 6.21 -0.30", "P 2.29 3.33 7.82 -0.31", "P 2.31 -3.39 6.62 -0.29", "P 2.28 3.43 3.64 -0.31", "In 0.89 4.14 5.68 0.33", "P 4.25 0.05 2.10 -0.31", "In 0.91 4.16 1.46 0.33", "P 2.47 -3.62 2.46 -0.31", "P -4.76 0.08 1.01 -0.32"]}}, "run_times": ["r²SCAN relaxations of a clean dipole's atoms and cell, in the DFT code, 5 runs (288 atoms): 37 to 59 s each on one H200.", "r²SCAN single point of a clean dipole, with a search for lower electronic states, in the DFT code (288 atoms): 29 s on one H200.", "HSE06 single point of a clean dipole, with a search for lower electronic states, in the DFT code (288 atoms): 44 s on one H200.", "dielectric-dependent r²SCAN hybrid single point of a clean dipole, with a search for lower electronic states, in the DFT code (288 atoms): 59 s on one H200.", "a search for other forms of the cores, with the learned potential PET-MAD, 2 runs (288 atoms): 582 to 706 s each on 16 vCPUs (AMD EPYC).", "r²SCAN single point of the perfect supercell, with a search for lower electronic states, in the DFT code (288 atoms): 24 s on one H200.", "HSE06 single point of the perfect supercell, with a search for lower electronic states, in the DFT code (288 atoms): 36 s on one H200.", "dielectric-dependent r²SCAN hybrid single point of the perfect supercell, with a search for lower electronic states, in the DFT code (288 atoms): 47 s on one H200."]}